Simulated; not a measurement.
{"material": "Pnnm Pd₂B(010) on I4/mmm Ca₄Bi₂O(001)", "family": "metals on semiconductors and insulators", "design": {"substrate": "Ca4Bi2O", "film": "Pd2B", "fit": 1}, "method": "One abrupt interface between two stoichiometric slabs in vacuum, at 0 K, with the film strained to the substrate. Indices are on the axes of each space group's standard setting. Each crystal was relaxed beforehand in r²SCAN+rVV10 in VASP. The learned potential PET-MAD ranked its faces and endings, and with D3 chose the arrangement, and but for magnetic metals and some other magnets set the film's thinning and inner displacements and each slab's far face, which DFT holds as they are. r²SCAN+rVV10 in our DFT code (PAW, 480 eV, dipole correction) relaxed up to 6 Å on each side of the interface, and the same atoms of each slab alone, for up to three pairs of endings. The values are those of the pair with the highest work of separation less the cost of its two cuts, which is the potential's less what the bare slabs gain in DFT. Band edges are those of the unstrained bulk crystals in HSE06, plus any spin–orbit shift from r²SCAN in VASP, lined up by the atoms' potentials in each slab's middle, and followed to the interface along any field there.", "check_against_measurements": {"summary": "The barriers were compared with published measurements on 249 pairs, whatever face was measured and with a pair's two barriers related by its measured gap, and were 0.45 eV off for electrons and 0.53 for holes (root mean square), with the largest misses on wide gaps. Their differences between two substrates under one metal beat predicting none, though for electrons only narrowly without the gaps of over 5 eV, but those between two metals on one substrate didn't: they were 0.44 eV off against 0.38, though 70% of those measured at 0.2 eV or more had the right sign. The works were compared with those of 62 pairs, mostly from liquid drops on ceramics or glass and then raised by 28% (the median by which the solid metals' calculated surface energies exceed their liquids' measured surface tensions), and were 0.76 J/m² too high on average, most of all on nitrides, SiC and diamond, and their differences were worse than predicting none (1.04 against 0.54 J/m²). The dipole is unchecked. Where two metals' barriers were calculated to differ by 0.65 eV or more, the measured difference was typically a third of that, so a ranking of metals is the calculation's, and may not hold in real contacts. The 25 electron barriers that were calculated at 0.6 eV or less, with 1.5 eV or more for holes, were 0.5 eV too low on average. About a fifth of the library was added after this comparison: most of its magnets, ordered alloys and semimetals, every crystal of over 24 atoms, and those with Pr, Nd or a noble gas. Eleven electron barriers with those metals, seven of them Cr's, were then 0.77 eV off, or 0.43 without Cr on BN, which was 2.2 eV too low. Three more were stopped unfinished.", "properties": {"electron barrier": {"bar": "missed, with an error in a change of substrate of 0.63 eV, against a bar of 0.40 and 1.31 for predicting no change", "least_change_taken_as_resolved": "0.65 eV"}, "hole barrier": {"bar": "missed, with an error in a change of substrate of 0.80 eV, against a bar of 0.40 and 1.71 for predicting no change", "least_change_taken_as_resolved": "0.8 eV"}}, "failed": {"a barrier's change between two metals on one substrate": "an error of 0.44 eV, against a bar of 0.40 and 0.38 for predicting no change", "work of separation": "an error in a change of 1.04 J/m², against a bar of 0.45 and 0.54 for predicting no change"}}, "known_limit": "Against measurements of liquid metals on crystals with a gap, this method's works of separation did worse than predicting no change. They are those of ideal, clean faces, and can be many times the measured ones, above all on diamond, SiC and nitrides. Our DFT code often warns that a k-mesh, which is shifted off Γ, lacks the crystal's symmetry. For 107 bulk crystals with that warning, the HSE06 gaps were within 0.1 eV of VASP's. Its effect on the slabs is untested.", "warnings": ["Nothing tests how far the two crystals would react in time, or whether this interface could be grown. Other faces, endings or oxygen contents can give very different values."], "caution": "Some of these results are doubtful; see the notes after them.", "substrate": {"formula": "Ca4Bi2O", "space_group": "I4/mmm", "lattice_lengths_A": [4.722, 4.722, 16.466], "face": "(001)", "cells_in_the_ending": 1, "outer_planes_before_relaxing": "Ca, Bi at 0.4 Å, Ca₂O at 2.7 Å", "on_the_relaxed_bare_face": "each element's outermost atom lies at a depth of 0.0 Å for Ca, 0.2 Å for Bi and 2.5 Å for O", "hse06_gap_eV": 0.92, "r2scan_rvv10_gap_without_spin_orbit_coupling_eV": 1.15, "spin_orbit_coupling_included": true, "bare_ionisation_energy_eV": 3.53, "bare_electron_affinity_eV": 2.61}, "film": {"formula": "Pd2B", "space_group": "Pnnm", "lattice_lengths_A": [4.702, 5.133, 3.137], "face": "(010)", "cells_in_the_ending": 1, "outer_planes_before_relaxing": "Pd, B at 0.8 Å, Pd at 1.6 Å, Pd at 2.6 Å", "on_the_relaxed_bare_face": "each element's outermost atom lies at a depth of 0.0 Å for Pd and 0.6 Å for B", "note": "The lattice lengths are the unstrained crystal's, and the bare levels the strained film's.", "bare_work_function_eV": 4.6}, "fit": "3 cells of Pd₂B(010) on 2 of Ca₄Bi₂O(001), with [100] along [010], in 44.6 Å² and 87 atoms; the film is strained by +0.4% and +0.4% in the plane and −0.4% along its normal", "values": {"electron_barrier_eV": 1.41, "hole_barrier_eV": -0.48, "work_of_separation_J_per_m2": 1.72, "shortest_distance_across_A": 2.71, "interface_dipole_eV": 0.59}, "standard_errors": {"electron_barrier_eV": 0.48, "hole_barrier_eV": 0.48, "interface_dipole_eV": 0.48}, "definitions": {"electron_barrier_eV": "The substrate's conduction edge less the Fermi level.", "hole_barrier_eV": "The Fermi level less the substrate's valence edge.", "work_of_separation_J_per_m2": "The energy to part the interface into two relaxed slabs, with the film still strained.", "shortest_distance_across_A": "The shortest distance between an atom of the substrate and one of the film.", "interface_dipole_eV": "How far joining raises the film's levels against the substrate's, from where a common vacuum level puts them.", "standard_errors": "Rough allowances for tied endings, a field in a slab, charge in r²SCAN's bands or a semimetal's gap on the k-mesh. They aren't statistical, and leave out the method's own error."}, "search": ["the learned potential PET-MAD, with D3's dispersion, relaxed 32 placings, and has a work of separation of 1.88 J/m² for this one", "Ca₄Bi₂O ends, before relaxing and in one cell of its face, in Ca, Bi at 0.4 Å, Ca₂O at 2.7 Å", "Pd₂B ends, before relaxing and in one cell of its face, in Pd, B at 0.8 Å, Pd at 1.6 Å, Pd at 2.6 Å"], "other_endings": [], "bonding": "shortest distance across 2.71 Å (Pd–Bi, the film's atom first); contacts within 1.17 times their covalent radii and 0.7 Å of both atoms' shortest: Pd–Bi 6.7 per nm² at 2.71–2.90 Å, B–Ca 4.5 per nm² at 2.83 Å, Pd–Ca 13.5 per nm² at 3.01–3.39 Å", "structure": {"cell_A": [[4.722, 0.0, 0.0], [0.0, 9.444, 0.0], [0.0, 0.0, 50.4]], "symbols": "Ca Bi Ca Ca O Bi Ca Ca Bi Ca Ca O Bi Ca Ca Bi Ca Ca O Bi Ca Ca Bi Ca Ca O Bi Ca Ca Bi Ca Ca O Bi Ca Ca Bi Ca Ca O Bi Ca Pd B Pd Pd B Pd Pd B Pd Pd B Pd Pd B Pd Pd B Pd Pd B Pd Pd B Pd Pd B Pd Pd B Pd Pd B Pd Pd B Pd Pd B Pd Pd B Pd Pd B Pd", "substrate_atoms": 42, "positions_from_the_learned_potential_A": [[4.72, 0.0, 7.54], [2.36, 2.36, 7.68], [2.36, 9.44, 10.06], [4.72, 2.36, 10.06], [4.72, 9.44, 10.0], [2.36, 2.36, 12.38], [0.0, 0.0, 12.75], [2.36, 2.36, 15.61], [0.0, 0.0, 15.98], [0.0, 2.36, 18.3], [2.36, 0.0, 18.3], [2.36, 2.36, 18.3], [0.0, 0.0, 20.61], [2.36, 2.36, 20.98], [0.0, 0.0, 23.84], [2.36, 2.36, 24.21], [2.36, 9.41, 26.47], [0.0, 2.36, 26.43], [0.0, 9.43, 26.25], [2.36, 2.36, 28.64], [4.64, 4.56, 29.66], [4.72, 4.72, 7.54], [2.36, 7.08, 7.68], [2.36, 4.72, 10.06], [4.72, 7.08, 10.06], [4.72, 4.72, 10.0], [2.36, 7.08, 12.38], [0.0, 4.72, 12.75], [2.36, 7.08, 15.61], [0.0, 4.72, 15.98], [0.0, 7.08, 18.3], [2.36, 4.72, 18.3], [2.36, 7.08, 18.3], [0.0, 4.72, 20.61], [2.36, 7.08, 20.98], [0.0, 4.72, 23.84], [2.36, 7.08, 24.21], [2.36, 4.76, 26.47], [0.01, 7.09, 26.53], [0.0, 4.74, 26.25], [2.4, 7.09, 28.94], [4.64, 0.16, 29.66], [4.64, 2.36, 42.86], [1.08, 0.79, 42.25], [2.26, 2.36, 41.5], [4.61, 0.79, 40.44], [3.42, 2.36, 39.7], [2.27, 0.79, 38.9], [4.62, 2.36, 37.94], [1.07, 0.79, 37.15], [2.24, 2.36, 36.38], [4.6, 0.78, 35.4], [3.45, 2.36, 34.61], [2.26, 0.79, 33.85], [4.55, 2.36, 32.78], [1.06, 0.78, 32.11], [2.13, 2.36, 31.33], [4.64, 5.51, 42.86], [1.08, 3.93, 42.25], [2.26, 5.51, 41.5], [4.61, 3.93, 40.44], [3.42, 5.51, 39.7], [2.27, 3.93, 38.9], [4.62, 5.51, 37.94], [1.07, 3.93, 37.15], [2.24, 5.5, 36.39], [4.6, 3.94, 35.39], [3.42, 5.51, 34.63], [2.26, 3.93, 33.85], [4.56, 5.49, 32.82], [1.05, 3.94, 32.12], [2.15, 5.55, 31.39], [4.64, 8.65, 42.86], [1.08, 7.08, 42.25], [2.26, 8.66, 41.5], [4.61, 7.08, 40.44], [3.42, 8.66, 39.7], [2.27, 7.08, 38.9], [4.62, 8.65, 37.94], [1.07, 7.08, 37.15], [2.24, 8.66, 36.39], [4.58, 7.08, 35.4], [3.41, 8.65, 34.63], [2.23, 7.08, 33.89], [4.56, 8.67, 32.82], [0.98, 7.08, 32.14], [2.15, 8.61, 31.39]], "relaxed_positions_A": [[4.72, 0.0, 7.54], [2.36, 2.36, 7.68], [2.36, 9.44, 10.06], [4.72, 2.36, 10.06], [4.72, 9.44, 10.0], [2.36, 2.36, 12.38], [0.0, 0.0, 12.75], [2.36, 2.36, 15.61], [0.0, 0.0, 15.98], [0.0, 2.36, 18.3], [2.36, 0.0, 18.3], [2.36, 2.36, 18.3], [0.0, 0.0, 20.61], [2.36, 2.36, 20.98], [0.0, 0.0, 23.84], [2.36, 2.36, 24.21], [2.36, 9.42, 26.47], [0.01, 2.36, 26.44], [0.0, 9.43, 26.29], [2.38, 2.36, 28.67], [4.68, 4.6, 29.56], [4.72, 4.72, 7.54], [2.36, 7.08, 7.68], [2.36, 4.72, 10.06], [4.72, 7.08, 10.06], [4.72, 4.72, 10.0], [2.36, 7.08, 12.38], [0.0, 4.72, 12.75], [2.36, 7.08, 15.61], [0.0, 4.72, 15.98], [0.0, 7.08, 18.3], [2.36, 4.72, 18.3], [2.36, 7.08, 18.3], [0.0, 4.72, 20.61], [2.36, 7.08, 20.98], [0.0, 4.72, 23.84], [2.36, 7.08, 24.21], [2.36, 4.75, 26.47], [0.01, 7.08, 26.52], [0.0, 4.74, 26.29], [2.39, 7.08, 28.92], [4.68, 0.12, 29.56], [4.63, 2.36, 42.86], [1.07, 0.79, 42.25], [2.25, 2.36, 41.5], [4.6, 0.79, 40.44], [3.41, 2.36, 39.7], [2.26, 0.79, 38.9], [4.61, 2.36, 37.94], [1.06, 0.79, 37.15], [2.21, 2.36, 36.36], [4.57, 0.79, 35.4], [3.42, 2.36, 34.61], [2.26, 0.79, 33.8], [4.57, 2.36, 32.81], [1.03, 0.78, 32.09], [2.16, 2.36, 31.37], [4.63, 5.51, 42.86], [1.07, 3.93, 42.25], [2.25, 5.51, 41.5], [4.6, 3.94, 40.44], [3.41, 5.51, 39.7], [2.26, 3.93, 38.9], [4.61, 5.51, 37.94], [1.06, 3.93, 37.15], [2.22, 5.5, 36.37], [4.57, 3.94, 35.4], [3.39, 5.51, 34.62], [2.26, 3.93, 33.8], [4.57, 5.5, 32.83], [1.03, 3.94, 32.09], [2.17, 5.54, 31.37], [4.63, 8.66, 42.86], [1.07, 7.08, 42.25], [2.25, 8.66, 41.5], [4.6, 7.08, 40.44], [3.41, 8.66, 39.7], [2.26, 7.08, 38.9], [4.61, 8.66, 37.94], [1.06, 7.08, 37.15], [2.22, 8.66, 36.37], [4.56, 7.08, 35.39], [3.39, 8.65, 34.62], [2.21, 7.08, 33.86], [4.57, 8.67, 32.83], [0.98, 7.08, 32.08], [2.17, 8.62, 31.37]], "largest_force_eV_per_A": 0.019}, "notes_on_the_results": {"warnings": ["The Fermi level has reached r²SCAN's own valence band, whose carriers hold it back, so the barriers are less sure. The edges are read just behind the relaxed atoms.", "A negative barrier's size isn't reliable, since the edges were corrected after the charge had settled, and the k-mesh misses the band's extremum. It means that there is little or no barrier, and that the other is about the gap."]}, "run_times": ["structure search with the learned potential PET-MAD and D3 (87 atoms): 84 s on 16 vCPUs (Intel Xeon).", "r²SCAN+rVV10 potentials and edges of a bulk crystal in our DFT code (7 atoms): 9 s on 16 vCPUs (Intel Xeon).", "HSE06 band edges of a bulk crystal in our DFT code (7 atoms): 7 s on 16 vCPUs (AMD EPYC).", "r²SCAN+rVV10 relaxation of a slab in our DFT code, 3 runs (42 to 87 atoms): 70 to 617 s each on 16 vCPUs (Intel Xeon).", "r²SCAN+rVV10 single point of a slab in our DFT code, 3 runs (42 to 87 atoms): 69 to 591 s each on 16 vCPUs (Intel Xeon)."]}